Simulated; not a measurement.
{"material": "amorphous Si₄₆Al₄₁Y₁₃ oxide", "family": "silicate, aluminate and oxynitride glasses", "design": {"Al": 41, "Mg": 0, "Sr": 0, "La": 0, "Y": 13, "Sc": 0, "Ta": 0, "Ti": 0, "nitrogen": 0}, "nominal_atomic_percent": {"Si": 16.85, "Al": 15.02, "Y": 4.76, "O": 63.37}, "method": "One small cell of this glass, which a learned potential quenched from the melt. r²SCAN in the DFT code relaxed the atoms without spin, in a cell whose volume the potential had set, and HSE06 was run on the result. A gap lies between a cell's highest filled and lowest empty levels at Γ, so tail and defect states count. The formation energy is from the elements' crystals and O₂ and N₂ molecules, with no correction. The quench is many orders of magnitude faster than any real melt's, and the glass has no hydrogen or pores, so a deposited film may be denser or lighter. This composition may crystallise or unmix when it is really melted.", "check_against_measurements": "None of these values has been checked against measurements.", "atoms_in_the_cell": {"Al": 12, "O": 50, "Si": 13, "Y": 4}, "shows_crystalline_order": false, "formation_energy_ev_per_atom": -3.124, "r2scan_gap_ev": 4.626, "hse06_gap_ev": 5.713, "relaxation": {"converged": true, "steps": 9, "energy_change_ev": -0.131, "largest_force_left_ev_per_angstrom": 0.032}, "structure_from_the_learned_potential": {"cubic_cell_side_angstrom": 10.236, "positions_angstrom": {"Al": [[2.587, 1.629, 2.701], [3.604, 0.897, 5.789], [3.042, 3.386, 5.342], [9.966, 0.759, 9.216], [0.622, 5.236, 9.992], [5.966, 2.422, 6.63], [3.734, 4.162, 0.833], [4.827, 1.116, 1.26], [4.299, 8.163, 4.905], [7.54, 3.076, 3.657], [6.207, 0.396, 4.242], [7.629, 8.064, 5.331]], "O": [[2.369, 5.178, 0.239], [1.809, 6.361, 7.625], [2.751, 0.404, 7.188], [8.722, 9.154, 5.983], [2.641, 8.573, 8.706], [6.223, 4.386, 3.551], [9.953, 5.692, 6.079], [3.678, 2.551, 1.569], [3.507, 7.811, 6.366], [0.443, 0.396, 5.008], [3.574, 4.493, 4.17], [4.817, 4.027, 9.719], [8.59, 1.396, 3.56], [5.968, 0.881, 2.582], [0.884, 1.619, 2.649], [6.628, 1.988, 5.016], [4.51, 5.426, 1.865], [6.826, 8.954, 4.0], [9.009, 1.974, 10.098], [0.917, 8.681, 6.7], [0.292, 6.071, 3.51], [9.853, 0.68, 7.513], [8.793, 4.108, 4.29], [4.239, 2.499, 6.306], [2.875, 1.808, 4.423], [4.036, 0.452, 9.489], [3.08, 8.454, 3.678], [1.431, 0.641, 9.57], [0.045, 6.999, 10.164], [6.347, 3.869, 7.495], [1.784, 4.031, 6.284], [6.475, 7.586, 6.551], [3.414, 0.18, 1.972], [8.031, 7.496, 8.733], [5.688, 8.772, 8.824], [5.078, 6.701, 4.135], [9.79, 4.384, 0.822], [7.713, 2.915, 1.805], [9.797, 9.626, 2.651], [0.291, 4.55, 8.44], [4.838, 8.224, 1.506], [5.771, 6.196, 8.807], [4.758, 9.973, 5.119], [6.221, 0.719, 0.112], [2.312, 8.056, 1.235], [6.043, 0.966, 7.644], [8.182, 6.715, 4.343], [9.184, 9.556, 9.955], [8.22, 7.764, 1.218], [7.476, 4.306, 9.812]], "Si": [[8.534, 3.451, 0.502], [9.395, 5.56, 4.538], [3.435, 8.779, 2.16], [8.935, 7.936, 9.986], [10.085, 0.745, 3.54], [6.526, 7.522, 8.14], [5.593, 0.18, 8.943], [0.876, 5.089, 7.059], [2.625, 0.031, 8.729], [10.088, 9.875, 6.333], [6.124, 4.521, 8.933], [2.187, 7.877, 7.231], [4.834, 5.163, 3.495]], "Y": [[8.012, 0.6, 1.496], [0.351, 7.66, 2.185], [3.702, 6.978, 10.1], [6.64, 7.249, 2.588]]}}, "structure_relaxed_by_dft": {"cubic_cell_side_angstrom": 10.236, "positions_angstrom": {"Al": [[2.557, 1.608, 2.695], [3.599, 0.895, 5.778], [3.023, 3.382, 5.35], [9.98, 0.761, 9.217], [0.579, 5.23, 9.979], [5.951, 2.462, 6.637], [3.69, 4.162, 0.835], [4.849, 1.126, 1.297], [4.285, 8.179, 4.885], [7.547, 3.111, 3.657], [6.247, 0.406, 4.271], [7.657, 8.056, 5.34]], "O": [[2.32, 5.168, 0.244], [1.813, 6.324, 7.631], [2.716, 0.357, 7.146], [8.701, 9.207, 5.969], [2.65, 8.531, 8.685], [6.259, 4.495, 3.471], [9.952, 5.709, 6.08], [3.67, 2.551, 1.574], [3.463, 7.8, 6.321], [0.462, 0.387, 5.019], [3.596, 4.477, 4.184], [4.767, 4.107, 9.711], [8.57, 1.374, 3.58], [5.988, 0.878, 2.607], [0.852, 1.578, 2.645], [6.599, 2.042, 5.01], [4.436, 5.437, 1.862], [6.821, 8.933, 4.01], [9.014, 1.969, 10.111], [0.865, 8.637, 6.719], [0.324, 6.06, 3.508], [9.87, 0.691, 7.52], [8.824, 4.108, 4.283], [4.216, 2.49, 6.328], [2.873, 1.803, 4.411], [4.035, 0.415, 9.437], [3.063, 8.485, 3.659], [1.448, 0.601, 9.568], [0.074, 7.002, 10.171], [6.308, 3.932, 7.482], [1.739, 4.002, 6.27], [6.516, 7.558, 6.567], [3.44, 0.176, 1.968], [8.104, 7.477, 8.709], [5.806, 8.823, 8.82], [5.052, 6.729, 4.097], [9.756, 4.393, 0.833], [7.716, 2.902, 1.808], [9.763, 9.598, 2.696], [0.25, 4.529, 8.437], [4.865, 8.202, 1.51], [5.799, 6.245, 8.85], [4.777, 9.981, 5.126], [6.192, 0.778, 0.12], [2.342, 8.061, 1.22], [6.063, 1.012, 7.656], [8.216, 6.726, 4.327], [9.202, 9.55, 9.972], [8.232, 7.725, 1.206], [7.442, 4.284, 9.82]], "Si": [[8.519, 3.444, 0.5], [9.422, 5.558, 4.537], [3.466, 8.772, 2.148], [8.965, 7.931, 9.992], [10.066, 0.719, 3.57], [6.585, 7.539, 8.153], [5.607, 0.213, 8.938], [0.853, 5.071, 7.058], [2.626, 10.232, 8.697], [10.09, 9.878, 6.345], [6.109, 4.553, 8.936], [2.161, 7.843, 7.215], [4.808, 5.192, 3.482]], "Y": [[8.028, 0.606, 1.505], [0.365, 7.657, 2.212], [3.683, 6.939, 10.122], [6.699, 7.181, 2.622]]}}, "run_times": ["a learned potential's quench at 7 K/ps in LAMMPS, 4 melts to a run, 4 runs (396 to 404 atoms): 4,110 to 4,287 s each on 4 vCPUs (AMD EPYC).", "a learned potential's quench of 6 small cells in LAMMPS (79 atoms): 180 s on 4 vCPUs (AMD EPYC).", "r²SCAN relaxation, 6 runs (79 to 82 atoms): 25 to 108 s each on 16 vCPUs (AMD EPYC, Intel Xeon).", "r²SCAN single point, 6 runs (79 to 82 atoms): 5 to 15 s each on 16 vCPUs (AMD EPYC, Intel Xeon).", "HSE06 single point, 6 runs (79 to 82 atoms): 11 to 28 s each on 16 vCPUs (AMD EPYC, Intel Xeon)."]}